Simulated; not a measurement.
{"reaction": "Ta(CH3)3Cl2 + Si2H6 → Ta(SiH3)(CH3)2Cl2 + SiH3CH3", "what": "Silylation in the gas: CH3 on Ta changes places with SiH3 on the Si of Si2H6.", "about": "One reaction of two uncharged molecules in the gas. The first is a precursor for atomic layer or chemical vapour deposition, a fragment of one or the product of its earlier exchanges, and the other a co-reactant, etchant, by-product or radical that it may meet. Such reactions run where doses overlap, and are only analogues of those on a surface. The reaction was listed by rule, so the same pair may react faster in another way, and its molecules may never have been made. Each is taken as a monomer, though some, such as BH3 and many of Al's, dimerise. Formulas show which atoms are joined, and no multiple bonds.", "method": {"program": "PySCF 2.15.1, in Gaussian basis sets with density fitting. Elements beyond Kr have scalar-relativistic core potentials, and lighter ones no relativity.", "search": "The learned potential OrbMol-v2 searched each molecule's shapes, conformers and spins. It sought the path from random guesses with the bonds half made, and by drawing the free molecules together, and followed each saddle down on both sides. Isomers of one complex are taken to interconvert freely.", "structures": "The lowest few forms of each molecule and the lowest path's saddles were relaxed in ωB97X-D3(BJ), in def2-TZVP with def2-SVP on C and H. So were that path's intermediates, and the reactants' complex and the deepest one where the potential binds them by over 34 kJ/mol, in one whole spin. That functional also gave the harmonic vibrations (by finite differences), the dipoles, the Mayer bond orders and the Hirshfeld charges, whose free atoms are spherical, spin-restricted Hartree–Fock ones.", "energies": "Single points on those structures in def2-TZVPD, with no counterpoise correction. ωB97M-V is the main method, and each molecule has the spin that is lowest in it. Open shells are unrestricted, and so is a singlet saddle, pair's complex or molecule with a partly filled d shell, where ωB97X-D3(BJ) finds that lower. Those states were tested for stability only in that functional, from which the others start. The d⁰ molecules of Cr, Ru and Os were tested too, unless a doubt says otherwise, but are taken as open shells only where all four functionals prefer that by 8 kJ/mol or more, since exact exchange favours it. Other singlet molecules are restricted and untested. r²SCAN has no exact exchange, and usually puts barriers too low. Spin–orbit coupling is left out, but for the levels of free O, OH and halogen atoms, which are from separate first-order PBE0 runs in our DFT code.", "CCSD(T)": "On restricted Hartree–Fock orbitals with a frozen core, in def2-TZVPP, plus MP2's change on going to def2-QZVPP. It isn't extrapolated to a complete basis. Transition metals' outer s and p shells, and the d shells of Ga to Br and In to I, are correlated in these valence bases with no counterpoise correction, which overbinds their saddles and complexes (by up to 26 kJ/mol, or 39%, in a few tests in MP2).", "thermal_terms": "Ideal gases at 1 bar, of rigid rotors with unscaled harmonic vibrations, each in one conformer. The entropy of modes under about 100 cm⁻¹ is damped by Grimme's formula. All the methods share these terms."}, "known_errors": ["Against measurements on small molecules, ωB97M-V missed three of our five marks. Its reaction enthalpies are off by 7 kJ/mol on average (8%) in 27 cases with no transition metal, which passed, and by 20 (24%) in 14 with one, which missed. Its 16 rates of abstraction are off threefold on average, which passed. Its 12 other rates are off twentyfold, and their changes between like cases by 106%, which missed. The worst are its only two of transition metals: Ti(NMe2)4 with NH3 is ten million times too slow, for no known reason, and Fe(CO)4 with H2, which changes spin, 20,000 times too fast. Its 20 activation energies are off by 7 kJ/mol (42%), which missed. In that order CCSD(T), which lacks that Ti case, is off by 6%, 16%, elevenfold, eightfold and 21%. Four more cases have no calculated rate. Nearly all the rates are of silanes and germanes, and none is of Mo, W, Ru, Rh or Ir, nor of an exchange between centres, a silylation, an addition to an oxo or a transfer of O.", "In 47 random cases with a rate, most of them small, a separate search from other random starts gave one over ten times higher in 1 (2%), by 300,000 times, and over ten times lower in 2.", "DFT refines only the potential's lowest saddle for a stage, unless that fails. "], "molecules": {"Ta(CH3)3Cl2": {"spin": "singlet", "reacting_bonds": ["Ta–C 2.14 Å, order 1.10"], "charges_e": ["Ta +0.68"], "dipole_D": 0.05, "symmetry_number": 6}, "Si2H6": {"spin": "singlet", "reacting_bonds": ["Si–Si 2.33 Å, order 0.95"], "charges_e": ["Si +0.20"], "dipole_D": 0.0, "symmetry_number": 6}, "Ta(SiH3)(CH3)2Cl2": {"spin": "singlet", "reacting_bonds": ["Ta–Si 2.62 Å, order 1.01"], "charges_e": ["Ta +0.57"], "dipole_D": 2.18, "symmetry_number": 2}, "SiH3CH3": {"spin": "singlet", "reacting_bonds": ["Si–C 1.87 Å, order 1.10"], "charges_e": ["Si +0.31"], "dipole_D": 0.83, "symmetry_number": 3}}, "reaction_enthalpy_at_298_K_kJ_mol": {"ωB97M-V": -4.3, "PW6B95-D3(BJ)": -4.8, "PBE0-D3(BJ)": -2.6, "r²SCAN-D4": 0.1, "CCSD(T)": -0.6, "range": "4.9 kJ/mol, of values near zero", "signs": "too near zero to tell"}, "of_which_zero_point_kJ_mol": 2.7, "reaction_entropy_at_298_K_J_mol_K": 9.5, "ωB97M-V_reaction_free_energy_at_1_bar_kJ_mol": {"100 °C": -7.9, "200 °C": -8.9, "300 °C": -9.8, "400 °C": -10.7}, "paths": [{"whole_spin": "singlet", "tries": 152, "path": "The lowest found, which DFT didn't confirm whole, so it has no rate. A lower one may exist.", "stages": [{"no_saddle_in_DFT": "The potential has one between the reactants' complex and the products' complex. DFT converged one from it, but its descents didn't reach those minima.", "electronic_energy_of_the_potentials_saddle_over_the_free_reactants_kJ_mol": {"ωB97M-V": 129.9, "PW6B95-D3(BJ)": 109.7, "PBE0-D3(BJ)": 116.0, "r²SCAN-D4": 127.7, "range": "20.2 kJ/mol, 17% of their mean size", "signs": "agree"}}], "lowest_complexes_found": [{"what": "the reactants' complex", "enthalpy_over_the_free_reactants_at_298_K_kJ_mol": {"ωB97M-V": -9.4, "PW6B95-D3(BJ)": -13.4, "PBE0-D3(BJ)": -9.3, "r²SCAN-D4": -5.3, "range": "8.1 kJ/mol, 87% of their mean size", "signs": "agree"}, "entropy_at_298_K_J_mol_K": -130.6, "parting": ["Ta–C 2.14 Å, order 1.11", "Si–Si 2.33 Å, order 0.94"], "forming": ["Ta–Si 4.24 Å, order 0.04", "Si–C 4.00 Å, order 0.00"], "charge_on_the_first_reactants_atoms_e": 0.03}]}], "run_times": ["search over shapes, conformers and spins, with the learned potential OrbMol-v2, 4 runs (8 to 15 atoms): 14 to 43 s each on 4 vCPUs (AMD EPYC, Intel Xeon).", "ωB97X-D3(BJ) relaxations and vibrations, and single points in four functionals, in PySCF, 2 runs (15 atoms): 556 to 684 s each on 8 vCPUs (AMD EPYC).", "ωB97X-D3(BJ) relaxations and vibrations, and single points in four functionals, in PySCF, 2 runs (8 atoms): 60 to 72 s each on 4 vCPUs (AMD EPYC).", "search for a reaction's path, with the learned potential OrbMol-v2, 2 runs (23 atoms): 846 to 1,204 s each on 16 vCPUs (AMD EPYC).", "ωB97X-D3(BJ) saddle search and vibrations, and single points in four functionals, in PySCF (23 atoms): 8,686 s on 16 vCPUs (AMD EPYC).", "ωB97X-D3(BJ) relaxation of a complex, its vibrations, and single points in four functionals, in PySCF (23 atoms): 1,681 s on 16 vCPUs (AMD EPYC).", "CCSD(T) in a triple-zeta basis, and MP2 in that and a quadruple-zeta one, in PySCF, 2 runs (15 atoms): 2,307 to 2,353 s each on 16 vCPUs (AMD EPYC).", "CCSD(T) in a triple-zeta basis, and MP2 in that and a quadruple-zeta one, in PySCF, 2 runs (8 atoms): 39 to 59 s each on 4 vCPUs (AMD EPYC)."]}